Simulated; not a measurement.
{"series": "Local modes of C_O–Ti_In in bixbyite In₂O₃, by charge", "what_changes": "the charge", "about": "These values are gathered from the members' own records, and the series may have further members that aren't given here. A pair of members is compared in the methods that have both. The methods disagree on it if two put it in opposite orders, each by more than any stated margin, and it's otherwise too close to tell if one is within that margin. Signs are counted likewise. A percentage is null where the mean size is within the margin. Agreement between methods doesn't show that they're right.", "quantities": [{"quantity": "the harmonic wavenumber of the highest local vibrational mode of the defect's light atoms and their neighbours, in cm⁻¹", "methods_and_checks": ["Plane-wave PAW DFT in VASP, by finite displacements, in cells of 64 to 224 sites. Each method relaxes the defect itself, on one fixed lattice. A mode counts as local only outside the host's phonon bands, so a defect with none may still vibrate faster than one whose mode lies in a gap between them. Another method's value is for the mode that is highest in r²SCAN, though it may not be that method's own highest. It's r²SCAN's value times their ratio, which may be from a smaller cell or fewer k-points. A small v is a vacancy. For modes of heavier atoms, r²SCAN passed a check against 45 measured lines in semiconductors, with none in an oxide. It found no mode for one. Its harmonic values of the rest were 2.0% off on average and 9% at worst, and its changes between defects in one host were 8% off, with the right sign in 269 of the 270 that were over 3%. HSE06 was about 2% off, and PBEsol and RPBE 3 to 4% too low."], "members": [{"member": "+1", "note": "In r²SCAN it lies 31% above the host's phonon bands. The light atom with the largest share is C (74%), which is nearest to O at 1.51 Å and Ti at 1.94 Å.", "r²SCAN": 825.0, "HSE06": 871.0, "PBEsol": 838.0, "RPBE": 827.0}, {"member": "+2", "note": "In r²SCAN it lies 63% above the host's phonon bands. The light atom with the largest share is C (58%), which is nearest to O at 1.39 Å and Ti at 2.00 Å.", "r²SCAN": 1026.0, "HSE06": 1110.0, "PBEsol": 1059.0, "RPBE": 1024.0}], "agreement": {"margin": 10.0, "all methods": {"on_each_member's_sign": {"agree": 2, "disagree": 0}, "on_each_pair's_order": {"agree": 1, "disagree": 0}}, "HSE06 against r²SCAN": {"on_each_member's_sign": {"agree": 2, "disagree": 0}, "on_each_pair's_order": {"agree": 1, "disagree": 0}, "mean_difference": 65.0, "mean_absolute_difference_as_percent_of_the_mean_size": 7.0, "mean_absolute_difference_in_changes_between_members_as_percent_of_their_mean_size": 18.9}, "PBEsol against r²SCAN": {"on_each_member's_sign": {"agree": 2, "disagree": 0}, "on_each_pair's_order": {"agree": 1, "disagree": 0}, "mean_difference": 23.0, "mean_absolute_difference_as_percent_of_the_mean_size": 2.5, "mean_absolute_difference_in_changes_between_members_as_percent_of_their_mean_size": 10.0}, "RPBE against r²SCAN": {"on_each_member's_sign": {"agree": 2, "disagree": 0}, "on_each_pair's_order": {"agree": 1, "disagree": 0}, "mean_difference": 0.0, "mean_absolute_difference_as_percent_of_the_mean_size": 0.2, "mean_absolute_difference_in_changes_between_members_as_percent_of_their_mean_size": 2.0}}}]}